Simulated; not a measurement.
{"formula": "Y5Sb4Te", "space_group": "I4/m", "property": "plasma frequency and Fermi velocity", "method": {"name": "r²SCAN+rVV10", "program": "The DFT code and BoltzTraP2 26.3.1", "known_error": "In our tests on 28 metals, its plasma frequencies missed the measured ones by 13% in the median and were mostly too high, most of all in the magnets Fe and FeSn, at 1.7 and 2.6 times the measured."}, "notes": ["BoltzTraP2 interpolated the bands from 282 irreducible k-points. The sums over the Fermi surface are at 300 K, without spin–orbit coupling. The plasma frequency is Drude's, unscreened. All electrons are taken to have one mean free path λ, which isn't calculated. Correlations that make electrons heavier are left out."], "structure": {"cell": {"a": 9.766, "c": 6.171}, "sites": [["Y", "2a", 0, 0, 0], ["Y", "8h", 0.194, 0.3985, 0], ["Sb", "8h", 0.1018, 0.7017, 0], ["Te", "2b", 0, 0, 0.5]], "relaxed_in": "r²SCAN+rVV10", "starting_structure": "a guess, made by putting other elements into another crystal's structure, and relaxing or resizing it with learned potentials"}, "values": {"plasma_frequency_eV": 3.19, "rms_fermi_velocity_1e5_m_per_s": 7.4, "resistivity_times_mean_free_path_1e-16_ohm_m2": 36.0, "lowest_plasma_frequency_eV": 3.14, "highest_plasma_frequency_eV": 3.31, "resistivity_times_mean_free_path_along_best_axis_1e-16_ohm_m2": 33.4, "resistivity_times_mean_free_path_along_worst_axis_1e-16_ohm_m2": 37.5}, "ground_state": {"method": "r²SCAN+rVV10", "program": "dft", "energy_above_hull_meV_per_atom": 0, "magnetic_order": "none"}, "notes_on_the_results": {"notes": ["The plasma frequency is 3.14 eV in the ab plane and 3.31 along c, with a root mean square of 3.19. On their own k-mesh, these sums have 0.21 states per eV and atom at the Fermi level.", "The resistivity times λ is 37.5 × 10⁻¹⁶ Ω m² in the ab plane and 33.4 along c, with a harmonic mean of 36.0."]}, "run_times": {"this_property": ["r²SCAN+rVV10 single point with band energies, 5 runs (10 atoms, 160 k-points): from 6 s (bands at 42 k-points) to 24 s (bands at 282 k-points) on 16 vCPUs (AMD EPYC), summing to 81 s.", "BoltzTraP2, band interpolation and Boltzmann transport, 3 runs (10 atoms, 8 bands): from 6 s (282 irreducible k-points) to 8 s (42 irreducible k-points) on 4 vCPUs (AMD EPYC), summing to 21 s.", "Together these used 23 vCPU-minutes."]}}